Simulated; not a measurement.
{"formula": "CaCu8P4", "space_group": "I4/m", "property": "orbital make-up of the electronic states", "method": {"name": "r²SCAN, with Löwdin's projections of the states", "program": "our DFT code", "known_error": "In our tests on 61 crystals, our DFT code and VASP agreed within 0.05 eV on a centre and 1 point on a share nine times in ten, but another choice of orbitals often changes a share by 10 to 60% of itself, and typically moves a centre by 0.1 eV, or by 0.3 for an early metal's d and 0.7 for a metal's p."}, "notes": ["Our DFT code projects the states on free atoms' orbitals, made orthogonal by Löwdin's method, and our own script averages over energy, so counts and shares are approximate.", "A shell's centre is the mean energy of the middle 80% of its filled states, over all its element's atoms, and its marks are the means around their 10% and 90% points. Its count includes its share of the bonds, so a formally empty shell has one too.", "Energies are from the Fermi level, and states are counted down to −12 eV, or −17 for P 3p. A shell may have gaps between its marks, so its centre is a mean and needn't be a level. Weight in a distant band can pull a mark far out, and the centre too.", "Densities of states are of both spins, and are converged to about 5%, except beside narrow peaks and in dips. Those at the Fermi level are averaged over about 0.1 eV, so beside a steep edge they take in its tail.", "The rest of the states lies in shells that aren't named, such as most elements' outer s, or in no orbital, as between the atoms. Most metals' empty p shells aren't projected on, so their neighbours' counts and shares take in part of that weight.", "The empty d shell of Ca is projected on for the shares, and not for the counts.", "The d shell of Ca is wide enough to take in part of the neighbours' states, so its weight at the Fermi level can be too high."], "structure": {"cell": {"a": 10.027, "c": 3.766}, "sites": [["Ca", "2a", 0, 0, 0], ["Cu", "8h", 0.0183, 0.3659, 0], ["Cu", "8h", 0.2255, 0.6655, 0], ["P", "8h", 0.2428, 0.4295, 0]], "relaxed_in": "r²SCAN", "starting_structure": "a guess, made by putting other elements into another crystal's structure, and relaxing or resizing it with learned potentials"}, "values": {"filled_shells": {"Cu 3d": {"electrons_per_atom": 9.7, "centre_eV": -3.42, "lower_mark_eV": -5.0, "upper_mark_eV": -2.0}, "P 3p": {"electrons_per_atom": 4.3, "centre_eV": -4.11, "lower_mark_eV": -6.9, "upper_mark_eV": -0.7}}, "states_at_the_fermi_level_per_eV_per_atom": 0.28, "mean_states_per_eV_per_atom_in_ranges_from_the_fermi_level": {"−1.5 to 0 eV": 0.47, "−0.3 to 0 eV": 0.34, "0 to 0.3 eV": 0.26, "0 to 1.5 eV": 0.16}, "shares_at_the_fermi_level_percent": {"P 3p": 50, "Cu 3d": 33, "Ca 3d": 4, "the rest": 13}, "states_at_the_fermi_level_per_eV_per_atom_of_its_element": {"Ca 3d": 0.16, "Cu 3d": 0.15, "P 3p": 0.46}}, "ground_state": {"method": "r²SCAN", "program": "our DFT code", "energy_above_hull_meV_per_atom": 59, "magnetic_order": "none"}, "notes_on_the_results": {"notes": ["Within 1.5 eV of the Fermi level the density of states, per eV and atom and averaged over about 0.1 eV, is highest (0.63) at −1.00 eV. Within 1.5 eV of the Fermi level it is lowest (0.092) at +0.90 eV."]}, "run_times": {"this_property": ["Our DFT code, r²SCAN single point with density of states, 2 runs (13 atoms, 10×10×10 k-mesh, 19×19×19 k-mesh for the density of states): 72 s to 1.7 min each on 16 vCPUs.", "Of these, the runs added for the analysis of the shells (methods run: r²SCAN) used 19 vCPU-minutes.", "Of these, the runs added for the analysis of the Fermi level (methods run: r²SCAN) used 28 vCPU-minutes.", "A calculation may also rest on runs that weren't added for it."]}}